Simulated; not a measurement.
{"capacitor": "A film of wurtzite Al₀.₆₇Sc₀.₃₃N (0001), 8 cation planes thick, at the polar bulk's lattice, between Pt(111) electrodes, polarised upwards, with one N vacancy in the layer of cation plane 3", "model": "It's a periodic stack at 0 K, which starts as one domain with abrupt, coherent interfaces, though the search may move their outermost anions. One slab of the electrode joins the film's top to the next image's bottom, which shorts the capacitor. The cell's area is 55.3 Å², each plane has 6 of the film's cations, and the electrodes are strained onto it. The alloy is one ordered arrangement, with the same composition in every layer, and its rarer cations in zigzag chains of neighbours across the film, so its gap can differ from a random alloy's. Unless a change is named, the film starts stoichiometric, in whole bilayers. Polarisation is counted from the flat, layered form's, so it points to the metal-polar face.", "method": "Plane-wave PAW DFT in VASP 6.6.1 at 520 eV, with 3 irreducible k-points, Gaussian smearing of 0.15 eV and no spin. For each face the learned potential PET-MAD proposed structures, from a basin-hopping search of the registry and the outermost atoms' places, at one orientation of the electrode. Where it found several low ones, they were ranked by three DFT steps each, in a film of 6 cation planes whose middle was held as in the bulk. The whole stack's atoms and its third cell vector were then relaxed in r²SCAN+rVV10, with PET-MAD proposing the steps. Every other method is a single point on that structure. In that relaxed stack PET-MAD tried 6 anions to take. After three DFT steps its best starts had 0.04 eV, 0.00 eV and 0.04 eV (from the unrelaxed site) over the one that was relaxed in r²SCAN+rVV10, as a neutral cell. The defect repeats every 55 Å² (1.8×10¹⁴ cm⁻²), with its nearest image 5.6 Å away. A defect can trade electrons with the electrodes, and a charged one is then a sheet of charge, which can cost more than a dilute one would. The N goes to N₂ at 0 K, with no zero-point energy or correction of the molecule's binding. Where atoms took each other's sites, the defect is given where it ended. The emptied site is carried with the cation planes beside it. The bands' shifts are those of the electrostatic potential at the cations. A barrier is the distance from the Fermi level to the film's band edge, extrapolated to its outermost cations along the straight line of the electrostatic potential at its middle's atoms, whose slope is the field. In a polar (001) fluorite that line is fitted with a tail from each face, which falls to 31% a plane, so its field is the one that the middle would have without the faces' distortions. r²SCAN+rVV10's edges are those of a crystal that repeats the film's middle, on a Γ-centred mesh and without spin–orbit coupling. A layer's offset is null where it lacks a fifth or more of the bulk's anions.", "known_errors": "These energies have no measured values to be checked against. Faces of nearly the same energy can have very different barriers, and the search can miss a lower one. Between HfO₂, Hf₀.₅Zr₀.₅O₂ and ZrO₂ on one electrode, beyond the usual shift between those films, 30% of the barriers differed by over 0.25 eV (14% of their mean), and the worst by 2.5 eV, which can reverse the change on switching. So such a difference may come from the face that was found, and not from the film or electrode.", "numerical_checks": "The relaxation took 5 DFT points, and left a largest force of 0.026 eV/Å. A single point with spin ended with moments of up to 0.16 µB, on Pt, and an energy 0.014 eV a cell lower.", "the_film's_bulk": {"lattice": "stress-free", "atoms_in_its_cell": 12, "that_cell's_r²SCAN+rVV10_edges_A": [5.636, 5.657, 4.96], "angles_deg": [90.0, 90.0, 119.9], "gaps_eV": {"r²SCAN+rVV10": 3.28, "PBEsol": 2.8, "LDA": 2.75, "RPBE": 2.94, "TASK": 3.93, "HSE06": 4.2}, "the_polar_phase's_r²SCAN+rVV10_polarisation_across_the_film_uC_per_cm2": 106.3, "its_PBEsol_optical_permittivity": 5.7}, "the_electrodes": {"crystal": "fcc Pt", "face": "Pt(111)", "r²SCAN+rVV10_bulk_a_b_c_A": [3.935, 3.935, 3.935], "principal_strains_to_fit_the_film_percent": [1.8, 1.3], "atomic_planes": 5, "atoms_in_its_first_plane": {"Pt": 8}}, "energy_to_make_it_eV": {"r²SCAN+rVV10": 3.95, "PBEsol": 3.52, "LDA": 3.93, "RPBE": 3.03, "the_methods_agree_in_sign": "yes", "PBEsol_on_a_finer_k-mesh": 3.52, "r²SCAN+rVV10_with_spin": 3.96}, "without_the_defect": {"outcome": "It stays polar, with 102% of the bulk's polarisation across its middle.", "r²SCAN+rVV10_barriers_at_the_bottom_and_top_eV": {"for_electrons": [1.89, 2.22], "for_holes": [1.45, 1.12]}, "r²SCAN+rVV10_upward_field_MV_per_cm": 1.9}, "r²SCAN+rVV10_surroundings": {"the_emptied_site": {"height_above_the_bottom_cation_plane_A": 4.38, "its_nearest_atoms_before_A": "Al 1.88; Al 1.88; Al 1.89; Sc 2.09; N 3.00", "and_after_A": "Al 1.88; Al 1.91; Al 1.91; Sc 2.08; N 2.88; N 2.92; N 2.95; N 2.98"}, "electrons_that_the_electrode's_own_atoms_gain_at_the_bottom_and_top_by_Bader": [0.22, 0.09], "cation_planes_from_the_bottom": {"height_A": [0.0, 2.47, 4.95, 7.45, 9.94, 12.43, 14.93, 17.48], "cations'_offset_above_their_layer's_anions_A": [0.36, 0.42, 0.48, 0.53, 0.54, 0.53, 0.53, 0.59], "that_offset_in_the_bulk_A": [0.5, 0.5, 0.5, 0.5, 0.5, 0.5, 0.5, 0.5], "states_at_the_Fermi_level_per_eV_and_cation": [0.02, 0.0036, 0.00066, 0.00012, 0.00028, 0.00064, 0.0086, 0.017], "cations'_mean_Bader_charge_e": [2.23, 2.14, 2.05, 2.23, 2.23, 2.23, 2.23, 2.18], "that_offset_without_the_defect_A": [0.44, 0.52, 0.52, 0.51, 0.51, 0.51, 0.51, 0.56], "the_defect's_shift_of_the_bands_against_the_Fermi_level_eV": [-0.25, -0.46, -0.76, -0.48, -0.37, -0.27, -0.16, -0.07]}}, "r²SCAN+rVV10_structure": {"formula": "Sc16N47Al32Pt40", "cell_A": [[5.636, 0.0, 0.0], [0.0, 9.81, 0.0], [1.711, -0.71, 31.447]], "only_these_atoms_are_printed": "those within 4.5 Å of the defect", "the_emptied_site_x_y_z_A": [4.69, 8.08, 4.38], "atoms_x_y_z_A": "N 0.15 6.71 2.00; N 2.98 8.03 2.01; N 2.73 4.93 2.09; N 5.55 9.81 2.24; Sc 2.02 0.04 2.36; Sc 4.81 4.90 2.37; Al 4.75 8.14 2.50; Al 1.94 6.58 2.52; Al 4.76 1.70 2.56; N 1.86 6.73 4.40; N 4.71 1.82 4.44; N 4.91 4.95 4.56; N 2.12 0.05 4.57; Sc 0.03 0.05 4.84; Sc 2.84 4.94 4.91; Al 0.09 6.59 4.97; Al 2.88 8.18 4.97; Al 2.92 1.73 5.00; N 0.17 6.76 6.83; N 3.01 8.08 6.83; N 5.57 0.05 6.99; Sc 2.02 0.05 7.39; Sc 4.84 4.96 7.41; Al 1.95 6.64 7.46; Al 4.77 8.19 7.47"}, "run_times": ["r²SCAN+rVV10 relaxation of the film's bulk crystal in VASP (12 atoms): 1,844 s on 32 vCPUs (AMD EPYC).", "r²SCAN+rVV10, PBEsol, LDA, RPBE, TASK band edges of the film's bulk crystal in VASP (12 atoms): 82 s on 32 vCPUs (Intel Xeon).", "HSE06 band edges of the film's bulk crystal in VASP (12 atoms): 927 s on 32 vCPUs (AMD EPYC).", "r²SCAN+rVV10 Berry phases and PBEsol optical permittivity of the film's bulk crystal in VASP (12 atoms): 672 s on 32 vCPUs (AMD EPYC).", "r²SCAN+rVV10 relaxation of an electrode's bulk crystal in VASP (4 atoms): 309 s on 16 vCPUs (AMD EPYC).", "r²SCAN+rVV10 relaxation and single points of a molecule in VASP (2 atoms): 178 s on 16 vCPUs (AMD EPYC).", "search for an interface's structure with the learned potential PET-MAD, 2 runs (88 atoms): 387 to 503 s each on 32 vCPUs (AMD EPYC, Intel Xeon).", "first relaxation of a capacitor with the learned potential PET-MAD, 7 runs (112 to 136 atoms): 14 to 24 s each on 8 vCPUs (AMD EPYC).", "r²SCAN+rVV10 relaxation of a capacitor in VASP, with steps from PET-MAD, 11 runs (112 to 136 atoms): 1,285 to 3,082 s each on 32 vCPUs (AMD EPYC, Intel Xeon).", "search for a defect's site with the learned potential PET-MAD (136 atoms): 68 s on 32 vCPUs (AMD EPYC).", "r²SCAN+rVV10 single point of a capacitor in VASP, with Bader charges by critic2, 2 runs (135 to 136 atoms): 1,056 to 1,178 s each on 32 vCPUs (AMD EPYC, Intel Xeon).", "PBEsol, LDA, RPBE single points of a capacitor in VASP, 2 runs (135 to 136 atoms): 996 to 1,090 s each on 32 vCPUs (AMD EPYC, Intel Xeon).", "PBEsol single point of a capacitor in VASP, 2 runs (135 to 136 atoms): 1,068 to 1,399 s each on 32 vCPUs (AMD EPYC).", "r²SCAN+rVV10 single point of a capacitor with spin in VASP, 2 runs (135 to 136 atoms): 2,778 to 4,445 s each on 32 vCPUs (Intel Xeon).", "TASK single point of a capacitor in VASP (136 atoms): 928 s on 32 vCPUs (Intel Xeon).", "r²SCAN+rVV10 band edges and Berry phase of a crystal that repeats the film's middle in VASP (12 atoms): 83 s on 32 vCPUs (AMD EPYC)."]}